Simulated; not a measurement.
{"property": "local vibrational modes of a defect", "host": "wurtzite AlN", "formula": "AlN", "defect": "Y on a site of Al paired with an interstitial H", "symbol": "Y_Al–H_i", "charge": "+1", "space_group_of_the_host": "P6_3mc", "series": ["Local modes of an interstitial H paired with another defect, in wurtzite AlN", "Local modes of Y_Al–H_i in wurtzite AlN, by charge", "Local modes of Y_Al–H_i(+1) across hosts"], "method": "Every value is calculated by DFT, and not measured, in the plane-wave PAW program VASP 6.6.1, and is in the meta-GGA r²SCAN unless it's under another method's name. The cell has 72 sites, on the lattice of r²SCAN in our DFT code, with one mean-value k-point, a cutoff of 500 eV and the PAW files Al, H_GW, N_GW_new and Y_sv. Its charge has a uniform background, and its forces no correction for that. Each run began with a rough one in PBEsol, from neutral atoms, whose mismatch in charge can set off a BRMIX warning there. The form and spin that it starts from were the lowest at this charge in HSE06, in a search of many sites, shapes and spins in our DFT code, on an earlier build, in which this charge is stable for some Fermi levels. That leaves out states whose carrier spreads into the host's bands. Such a search misses a lower form in about 4% of cases. r²SCAN relaxed that start, and moved the light atom (H#1) by ±0.02 Å along three axes. The other force constants began as the perfect supercell's in r²SCAN, with guessed springs for new bonds. Those that a local mode needs were then calculated, by further moves along it, until at least 95% of it lay along calculated moves. That analysis is by our own code. To compare methods, the screened hybrid HSE06 and the GGAs PBEsol and RPBE were each set to relax the defect in that cell, and to move it there along the highest of those modes, up to three (only the highest of a degenerate set), allowing for a small change in their shape. All keep that one lattice. Each method's own would change its values. A stretch's anharmonic levels solve Schrödinger's equation on r²SCAN's curve along that mode alone. That leaves out its coupling to bends, rotation and the neighbours' own motion, which matters most for H between two atoms or in a strong hydrogen bond. There is no dispersion term, spin–orbit coupling, temperature or zero-point expansion of the lattice.", "lab_check": "For modes of H, r²SCAN passed a check against 43 measured lines, mostly stretches, in Si, Ge, III–V and II–VI compounds and oxides. Taking the anharmonic fundamental where one is given, it was 3.3% off on average and 12% at worst, and its changes between defects in one host were 15% off, with the right sign in all 61 that were over 3%. Ten of those stretches have only a harmonic value, which was 5% too high on average. With the same anharmonic shifts, HSE06 was about 4% off (mostly too high), PBEsol 6% (mostly too low) and RPBE 3%. Over both H and heavier atoms, 45 isotope shifts were 4.6% off. Most of the measured lines were read in abstracts, reviews and tables, and no mode in a gap of the host's bands was among them.", "known_error": "In 95 defects in oxides, nitrides and other crystals with wide gaps, a cell of about twice this size changed local modes by 0.5% on average and 2.6% at most, but for one that relaxed otherwise. A 2×2×2 k-mesh changed those of about 120 defects by 0.2% on average and 3% at most. Harder PAW files at 950 eV changed 115 defects' modes by 0.5% on average and 7% at most. Moving every atom changed three defects' by at most 0.2%. A mode near a band's edge can count as local in one cell and not in another, and one can be missed if it's weakly localised, above all in a gap, or if it lies mostly on a displaced neighbour. Under 1,000 cm⁻¹ HSE06's values, which come from its forces, are now and then rough. ", "definitions": "A local mode here lies outside the perfect crystal's phonon bands (over 1% above their top, or in a gap and 2.5% clear of them), and has at least 30% of its kinetic energy on the light atoms and their neighbours. The defect's other atoms may have modes of their own, which are given apart, and only where they were calculated and lie over 2% above the bands. The point group is that of the atoms within about 3 Å of the defect, to 0.05 Å. Modes that it makes degenerate are given as one, at their mean, since the cell's shape and its k-points can split them, and can lower the point group too. Wavenumbers are harmonic unless they're called anharmonic, and are for each element's commonest isotope. Whether a mode shows in infrared absorption or Raman scattering isn't calculated. A light atom's force constants and own wavenumbers are with every other atom held, along its three principal axes, and aren't lines of a spectrum. Its quartiles are those of the wavenumbers among which its kinetic energy along that axis is shared once all atoms move. Inside the host's bands these are rough, since they rest mostly on the perfect crystal's force constants, and are no sharp lines. A small v is a vacancy.", "structure_in_r²SCAN": {"shape": "One H lies between the sites, with 1 N at 1.02 Å. One Y lies on a 4-fold site of Al, with 5 N at 2.14 to 2.89 Å. Those two atoms are 3.24 Å apart.", "point_group": "Cs", "atoms_Å": {"H#1": "0.000 0.000 0.000", "N#2": "-0.841 -0.490 0.311", "Y#3": "-2.677 -1.547 0.958", "N#4": "0.369 2.023 0.464"}, "largest_force_left_eV/Å": 0.009}, "electrons_in_r²SCAN": {"net_spin_μB": 0, "least_gap_within_one_spin_at_the_k_point_eV": 5.51, "energies_of_other_net_spins_above_it_unrelaxed_eV": {"2 μB": 5.42}}, "top_of_the_host's_phonon_bands_in_r²SCAN": "898 cm⁻¹, from the force constants of a perfect cell of 160 sites. Those lack the long-range field of the longest longitudinal optical waves, which may lie higher, or in a gap. Without that field a gap among the optical bands can also close, and a mode in it then isn't listed.", "local_modes": [{"r²SCAN_wavenumber_cm⁻¹": 3349, "degeneracy": 1, "lies": "273% above the host's phonon bands", "motion": "It mainly stretches N#2–H#1.", "shares_of_its_kinetic_energy": {"H#1": 0.94, "N#2": 0.06}, "moves_for_a_longest_of_1": {"H#1": "0.82 0.48 -0.32", "N#2": "-0.06 -0.03 0.02"}, "changes_of_bonds_with_those_moves": {"H#1–N#2": 1.07}, "direction_of_H#1's_move": "71° from the c axis", "isotopes_in_r²SCAN": [{"change": "D in place of H at H#1", "wavenumber_cm⁻¹": 2444, "shift_cm⁻¹": -904.8, "ratio_of_H's_to_D's": 1.37}, {"change": "¹⁵N in place of ¹⁴N at N#2", "wavenumber_cm⁻¹": 3342, "shift_cm⁻¹": -6.9}], "anharmonic_in_r²SCAN": {"fundamental_cm⁻¹": 3184, "change_from_the_harmonic_%": -4.9, "first_overtone_cm⁻¹": 6197, "fundamental_with_D_cm⁻¹": 2357, "ratio_of_H's_to_D's": 1.351, "change_in_N#2–H#1_in_Å_and_energy_in_eV": ["-0.263 2.600", "-0.132 0.457", "0.000 0.000", "0.132 0.254", "0.263 0.776", "0.395 1.351", "0.527 1.883"]}, "by_method_cm⁻¹": {"r²SCAN": 3349, "HSE06": 3382, "PBEsol": 3163, "RPBE": 3248}, "methods'_range_as_%_of_their_mean": 6.7}, {"r²SCAN_wavenumber_cm⁻¹": 1014, "degeneracy": 1, "lies": "13% above the host's phonon bands", "motion": "H#1 moves across its bond to N#2: a bend, or wag.", "shares_of_its_kinetic_energy": {"H#1": 0.89, "N#2": 0.02}, "moves_for_a_longest_of_1": {"H#1": "0.28 0.15 0.95"}, "direction_of_H#1's_move": "19° from the c axis", "isotopes_in_r²SCAN": [{"change": "D in place of H at H#1", "no_value": "It then mixes with other modes, or no longer counts as local."}], "by_method_cm⁻¹": {"r²SCAN": 1014, "HSE06": 1021, "PBEsol": 983, "RPBE": 975}, "methods'_range_as_%_of_their_mean": 4.6}, {"r²SCAN_wavenumber_cm⁻¹": 960, "degeneracy": 1, "lies": "7% above the host's phonon bands", "motion": "H#1 moves across its bond to N#2: a bend, or wag.", "shares_of_its_kinetic_energy": {"H#1": 0.78, "N#2": 0.03}, "moves_for_a_longest_of_1": {"H#1": "-0.50 0.87 0.02", "N#2": "0.02 -0.04 0.00"}, "direction_of_H#1's_move": "89° from the c axis", "isotopes_in_r²SCAN": [{"change": "D in place of H at H#1", "no_value": "It then mixes with other modes, or no longer counts as local."}], "by_method_cm⁻¹": {"r²SCAN": 960, "HSE06": 978, "PBEsol": 935, "RPBE": 940}, "methods'_range_as_%_of_their_mean": 4.6}, {"r²SCAN_wavenumber_cm⁻¹": 602, "degeneracy": 1, "lies": "in the gap between the host's phonon bands, from 577 to 623 cm⁻¹", "motion": "It's mostly a motion of other atoms, with under a tenth of its kinetic energy on H#1.", "shares_of_its_kinetic_energy": {"N#2": 0.47, "Y#3": 0.03, "H#1": 0.03, "N#4": 0.03}, "moves_for_a_longest_of_1": {"H#1": "-0.82 -0.42 0.22", "N#2": "-0.83 -0.53 0.17", "Y#3": "0.08 0.06 -0.03", "N#4": "0.04 -0.24 -0.07"}, "isotopes_in_r²SCAN": [{"change": "D in place of H at H#1", "wavenumber_cm⁻¹": 593, "shift_cm⁻¹": -8.6, "ratio_of_H's_to_D's": 1.014}, {"change": "¹⁵N in place of ¹⁴N at N#2", "wavenumber_cm⁻¹": 593, "shift_cm⁻¹": -8.8}]}], "light_atoms_in_r²SCAN": [{"atom": "H#1", "neighbours_Å": {"N#2": 1.022}, "nearest_N_O_or_F_that_it_faces": "N#4, at 2.11 Å from it and 2.79 Å from N#2, with an angle of 122° at the H", "principal_axes": [{"axis": "-0.82 -0.48 0.32", "force_constant_eV/Å²": 39.0, "own_wavenumber_cm⁻¹": 3246, "quartiles_cm⁻¹": [3350, 3350, 3350]}, {"axis": "0.29 0.15 0.95", "force_constant_eV/Å²": 3.55, "own_wavenumber_cm⁻¹": 979, "quartiles_cm⁻¹": [1010, 1010, 1010]}, {"axis": "-0.50 0.87 0.01", "force_constant_eV/Å²": 3.02, "own_wavenumber_cm⁻¹": 903, "quartiles_cm⁻¹": [960, 960, 960]}], "harmonic_zero_point_energy_saved_by_D_meV": 91}], "bonds_by_method_Å": {"H#1–N#2": {"r²SCAN": 1.022, "HSE06": 1.022, "PBEsol": 1.041, "RPBE": 1.031}, "H#1···N#4": {"r²SCAN": 2.108, "HSE06": 2.108, "PBEsol": 2.09, "RPBE": 2.104}}, "host_crystal": {"primitive_cell_Å": ["3.1071 0.0000 0.0000", "-1.5536 2.6908 0.0000", "0.0000 0.0000 4.9789"], "supercell_matrices": {"72 sites": [[-3, -1, -1], [3, 1, -1], [0, -3, 1]]}}, "run_times": ["r²SCAN relaxation, force constants and local modes, in VASP, in the small cell (73 atoms): 1,770 s on 16 vCPUs (AMD EPYC).", "HSE06 relaxation and displacements, in VASP, in the small cell (73 atoms): 1,016 s on 16 vCPUs (Intel Xeon).", "PBEsol relaxation and displacements, in VASP, in the small cell (73 atoms): 153 s on 16 vCPUs (AMD EPYC).", "RPBE relaxation and displacements, in VASP, in the small cell (73 atoms): 182 s on 16 vCPUs (Intel Xeon).", "r²SCAN single point at another spin, in VASP, in the small cell (73 atoms): 177 s on 16 vCPUs (AMD EPYC)."]}